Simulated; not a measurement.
{"reaction": "Nb(NH2)Cl4 + NH3 → Nb(NH2)2Cl3 + HCl", "what": "Protolysis in the gas: the NH2 of NH3 takes the place of Cl on Nb, and that leaves with its H.", "about": "One reaction of two uncharged molecules in the gas. The first is a precursor for atomic layer or chemical vapour deposition, a fragment of one or the product of its earlier exchanges, and the other a co-reactant, etchant, by-product or radical that it may meet. Such reactions run where doses overlap, and are only analogues of those on a surface. The reaction was listed by rule, so the same pair may react faster in another way, and its molecules may never have been made. Each is taken as a monomer, though some, such as BH3 and many of Al's, dimerise. Formulas show which atoms are joined, and no multiple bonds.", "method": {"program": "PySCF 2.15.1, in Gaussian basis sets with density fitting. Elements beyond Kr have scalar-relativistic core potentials, and lighter ones no relativity.", "search": "The learned potential OrbMol-v2 searched each molecule's shapes, conformers and spins. It sought the path from random guesses with the bonds half made, and by drawing the free molecules together, and followed each saddle down on both sides. Isomers of one complex are taken to interconvert freely.", "structures": "The lowest few forms of each molecule and the lowest path's saddles were relaxed in ωB97X-D3(BJ), in def2-TZVP with def2-SVP on C and H. So were that path's intermediates, and the reactants' complex and the deepest one where the potential binds them by over 34 kJ/mol, in one whole spin. That functional also gave the harmonic vibrations (by finite differences), the dipoles, the Mayer bond orders and the Hirshfeld charges, whose free atoms are spherical, spin-restricted Hartree–Fock ones.", "energies": "Single points on those structures in def2-TZVPD, with no counterpoise correction. ωB97M-V is the main method, and each molecule has the spin that is lowest in it. Open shells are unrestricted, and so is a singlet saddle, pair's complex or molecule with a partly filled d shell, where ωB97X-D3(BJ) finds that lower. Those states were tested for stability only in that functional, from which the others start. The d⁰ molecules of Cr, Ru and Os were tested too, unless a doubt says otherwise, but are taken as open shells only where all four functionals prefer that by 8 kJ/mol or more, since exact exchange favours it. Other singlet molecules are restricted and untested. r²SCAN has no exact exchange, and usually puts barriers too low. Spin–orbit coupling is left out, but for the levels of free O, OH and halogen atoms, which are from separate first-order PBE0 runs in our DFT code.", "CCSD(T)": "On restricted Hartree–Fock orbitals with a frozen core, in def2-TZVPP, plus MP2's change on going to def2-QZVPP. It isn't extrapolated to a complete basis. Transition metals' outer s and p shells, and the d shells of Ga to Br and In to I, are correlated in these valence bases with no counterpoise correction, which overbinds their saddles and complexes (by up to 26 kJ/mol, or 39%, in a few tests in MP2).", "thermal_terms": "Ideal gases at 1 bar, of rigid rotors with unscaled harmonic vibrations, each in one conformer. The entropy of modes under about 100 cm⁻¹ is damped by Grimme's formula. All the methods share these terms.", "rates": "Transition-state theory from the free reactants over each saddle, with Eckart's tunnelling. That is in series with their meeting, as hard spheres 5 Å across, and with the products' parting, by detailed balance with such a meeting (or for a single product, with its falling apart at kT/h). They're forward rates, in the limit of high pressure, with any complex in a steady state. An error of 10 kJ/mol changes one eightfold at 300 °C. The shared entropies' error can be tenfold too, and isn't in the spread."}, "known_errors": ["Against measurements on small molecules, ωB97M-V missed three of our five marks. Its reaction enthalpies are off by 7 kJ/mol on average (8%) in 27 cases with no transition metal, which passed, and by 20 (24%) in 14 with one, which missed. Its 16 rates of abstraction are off threefold on average, which passed. Its 12 other rates are off twentyfold, and their changes between like cases by 106%, which missed. The worst are its only two of transition metals: Ti(NMe2)4 with NH3 is ten million times too slow, for no known reason, and Fe(CO)4 with H2, which changes spin, 20,000 times too fast. Its 20 activation energies are off by 7 kJ/mol (42%), which missed. In that order CCSD(T), which lacks that Ti case, is off by 6%, 16%, elevenfold, eightfold and 21%. Four more cases have no calculated rate. Nearly all the rates are of silanes and germanes, and none is of Mo, W, Ru, Rh or Ir, nor of an exchange between centres, a silylation, an addition to an oxo or a transfer of O.", "In 47 random cases with a rate, most of them small, a separate search from other random starts gave one over ten times higher in 1 (2%), by 300,000 times, and over ten times lower in 2.", "DFT refines only the potential's lowest saddle for a stage, unless that fails. "], "molecules": {"Nb(NH2)Cl4": {"spin": "singlet", "reacting_bonds": ["Nb–Cl 2.27 Å, order 1.09"], "charges_e": ["Nb +0.77"], "dipole_D": 2.42, "symmetry_number": 2}, "NH3": {"spin": "singlet", "reacting_bonds": ["H–N 1.01 Å, order 1.00"], "dipole_D": 1.7, "symmetry_number": 3}, "Nb(NH2)2Cl3": {"spin": "singlet", "reacting_bonds": ["Nb–N 1.96 Å, order 1.23"], "charges_e": ["Nb +0.81"], "dipole_D": 3.88, "symmetry_number": 1}, "HCl": {"spin": "singlet", "reacting_bonds": ["H–Cl 1.28 Å, order 0.99"], "dipole_D": 1.26, "symmetry_number": 1}}, "reaction_enthalpy_at_298_K_kJ_mol": {"ωB97M-V": 41.1, "PW6B95-D3(BJ)": 49.8, "PBE0-D3(BJ)": 47.9, "r²SCAN-D4": 50.6, "CCSD(T)": 43.0, "range": "9.5 kJ/mol, 20% of their mean size", "signs": "agree"}, "of_which_zero_point_kJ_mol": -8.8, "reaction_entropy_at_298_K_J_mol_K": 2.6, "ωB97M-V_reaction_free_energy_at_1_bar_kJ_mol": {"100 °C": 40.0, "200 °C": 39.3, "300 °C": 38.3, "400 °C": 37.1}, "paths": [{"whole_spin": "singlet", "tries": 240, "path": "The lowest found. A lower one may exist.", "stages": [{"saddle_between": "the reactants' complex and the products' complex, by descents in DFT", "imaginary_mode_cm-1": "106i", "enthalpy_over_the_free_reactants_at_298_K_kJ_mol": {"ωB97M-V": 44.9, "PW6B95-D3(BJ)": 52.6, "PBE0-D3(BJ)": 44.7, "r²SCAN-D4": 45.0, "CCSD(T)": 49.1, "range": "7.9 kJ/mol, 17% of their mean size", "signs": "agree"}, "of_which_zero_point_kJ_mol": -5.4, "entropy_at_298_K_J_mol_K": -146.0, "parting": ["Nb–Cl 3.23 Å, order 0.24", "H–N 1.69 Å, order 0.11"], "forming": ["Nb–N 2.05 Å, order 0.91", "H–Cl 1.35 Å, order 0.81"], "charge_on_the_first_reactants_atoms_e": 0.03, "structure_Å": "Nb 0.00 0.00 0.00; Cl -0.66 -0.18 2.19; Cl -1.30 1.85 -0.45; Cl 1.61 -1.64 0.14; Cl 2.05 1.96 1.56; N -1.14 -1.13 -1.05; H -0.94 -2.10 -1.24; H -2.02 -0.81 -1.45; N 1.39 0.96 -1.15; H 1.09 1.71 -1.77; H 2.15 0.43 -1.56; H 2.00 1.70 0.24"}], "lowest_complexes_found": [{"what": "the reactants' complex", "enthalpy_over_the_free_reactants_at_298_K_kJ_mol": {"ωB97M-V": -88.0, "PW6B95-D3(BJ)": -81.7, "PBE0-D3(BJ)": -84.3, "r²SCAN-D4": -82.5, "range": "6.3 kJ/mol, 7% of their mean size", "signs": "agree"}, "entropy_at_298_K_J_mol_K": -134.2, "parting": ["Nb–Cl 2.35 Å, order 1.04", "H–N 1.02 Å, order 0.96"], "forming": ["Nb–N 2.37 Å, order 0.41", "H–Cl 2.71 Å, order 0.00"], "charge_on_the_first_reactants_atoms_e": -0.21}]}], "rates": {"°C": [100, 200, 300, 400], "log10_rate_constant_cm3_per_molecule_and_s": {"ωB97M-V": [-20.3, -18.8, -17.8, -17.1], "PW6B95-D3(BJ)": [-21.4, -19.7, -18.5, -17.7], "PBE0-D3(BJ)": [-20.3, -18.8, -17.8, -17.1], "r²SCAN-D4": [-20.4, -18.9, -17.8, -17.1], "CCSD(T)": [-20.9, -19.3, -18.2, -17.4], "range": [1.1, 0.9, 0.7, 0.6]}, "ωB97M-V_log10_chance_per_collision": [-11.1, -9.6, -8.7, -7.9], "ωB97M-V_limited_at_300_°C_by": "a saddle", "ωB97M-V_tunnelling_factor_at_the_highest_saddle": [1.0, 1.0, 1.0, 1.0]}, "doubts": ["Some of these results are doubtful; see the notes after them."], "notes_on_the_results": {"doubts": ["DFT didn't confirm the potential's lowest saddle for a stage of the singlet path, so the one given is from its next, which was up to 39 kJ/mol higher."]}, "run_times": ["search over shapes, conformers and spins, with the learned potential OrbMol-v2, 4 runs (2 to 10 atoms): 10 to 47 s each on 4 vCPUs (AMD EPYC).", "ωB97X-D3(BJ) relaxations and vibrations, and single points in four functionals, in PySCF, 2 runs (8 to 10 atoms): 315 to 1,159 s each on 8 vCPUs (AMD EPYC).", "ωB97X-D3(BJ) relaxations and vibrations, and single points in four functionals, in PySCF, 2 runs (2 to 4 atoms): 8 to 16 s each on 4 vCPUs (AMD EPYC).", "search for a reaction's path, with the learned potential OrbMol-v2, 2 runs (12 atoms): 325 to 748 s each on 16 vCPUs (AMD EPYC).", "ωB97X-D3(BJ) saddle search and vibrations, and single points in four functionals, in PySCF (12 atoms): 9,906 s on 8 vCPUs (AMD EPYC).", "ωB97X-D3(BJ) relaxation of a complex, its vibrations, and single points in four functionals, in PySCF (12 atoms): 1,005 s on 8 vCPUs (Intel Xeon).", "CCSD(T) in a triple-zeta basis, and MP2 in that and a quadruple-zeta one, in PySCF, 3 runs (8 to 12 atoms): 948 to 2,954 s each on 16 vCPUs (AMD EPYC).", "CCSD(T) in a triple-zeta basis, and MP2 in that and a quadruple-zeta one, in PySCF, 2 runs (2 to 4 atoms): 4 to 8 s each on 4 vCPUs (AMD EPYC)."]}